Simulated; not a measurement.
{"series": "Adsorption of chlorinating gases on fluorinated bixbyite In₂O₃(111), with 3.4 bridging F per nm²", "what_changes": "the gas", "about": "These values are gathered from the members' own records, and the series may have further members that aren't given here. A pair of members is compared in the methods that have both. The methods disagree on it if two put it in opposite orders, each by more than any stated margin, and it's otherwise too close to tell if one is within that margin. Signs are counted likewise. A percentage is null where the mean size is within the margin. Agreement between methods doesn't show that they're right.", "quantities": [{"quantity": "adsorption energy, in eV", "methods_and_checks": ["Plane-wave PAW DFT, with one adsorbate in a periodic slab's cell. A learned potential proposed the poses, r²SCAN+rVV10 relaxed the best, and the other functionals took its lowest structure, which they relaxed again on metals and left as it was elsewhere, so another form may be lower in them. Each value is for the lowest structure found in which the adsorbate stays whole, counted from the clean slab and the free adsorbate, and is negative for binding. A member that reacted in every start, or in effect in its lowest structure, is missing. Reactions weren't searched for and no barrier was calculated, so a member with no remark on a lower product may be only metastable too. Members can also differ in their cell, as each one's coverage shows, and unlike surfaces in their slab's thickness and in how fully they're ended."], "members": [{"member": "HCl", "note": "0.6 per nm²; Cl partly bonded to the surface's In at 3.08 Å; the search also met a lower product of a reaction, at -1.78 eV in r²SCAN+rVV10; its class is unchecked against measurements", "r²SCAN+rVV10": -0.25, "rev-vdW-DF2": -0.17, "RPBE-D3": -0.1, "HSE06-D3": -0.22, "ωB97M-V": -0.23}, {"member": "Cl2", "note": "0.6 per nm²; Cl bonded to the surface's In at 2.81 Å; its class is unchecked against measurements", "r²SCAN+rVV10": -0.67, "rev-vdW-DF2": -0.54, "RPBE-D3": -0.45, "HSE06-D3": -0.6, "ωB97M-V": -0.55}, {"member": "BCl3", "note": "0.6 per nm²; B bonded to the surface's O at 1.42 Å; its class is unchecked against measurements", "r²SCAN+rVV10": -2.27, "rev-vdW-DF2": -1.81, "RPBE-D3": -1.43, "HSE06-D3": -2.34, "ωB97M-V": -2.3}], "agreement": {"margin": 0.05, "all methods": {"on_each_member's_sign": {"agree": 3, "disagree": 0}, "on_each_pair's_order": {"agree": 3, "disagree": 0}}, "rev-vdW-DF2 against r²SCAN+rVV10": {"on_each_member's_sign": {"agree": 3, "disagree": 0}, "on_each_pair's_order": {"agree": 3, "disagree": 0}, "mean_difference": 0.223, "mean_absolute_difference_as_percent_of_the_mean_size": 21.0, "mean_absolute_difference_in_changes_between_members_as_percent_of_their_mean_size": 18.8}, "RPBE-D3 against r²SCAN+rVV10": {"on_each_member's_sign": {"agree": 3, "disagree": 0}, "on_each_pair's_order": {"agree": 3, "disagree": 0}, "mean_difference": 0.403, "mean_absolute_difference_as_percent_of_the_mean_size": 37.9, "mean_absolute_difference_in_changes_between_members_as_percent_of_their_mean_size": 34.2}, "HSE06-D3 against r²SCAN+rVV10": {"on_each_member's_sign": {"agree": 3, "disagree": 0}, "on_each_pair's_order": {"agree": 3, "disagree": 0}, "mean_difference": 0.01, "mean_absolute_difference_as_percent_of_the_mean_size": 5.3, "mean_absolute_difference_in_changes_between_members_as_percent_of_their_mean_size": 6.9}, "ωB97M-V against r²SCAN+rVV10": {"on_each_member's_sign": {"agree": 3, "disagree": 0}, "on_each_pair's_order": {"agree": 3, "disagree": 0}, "mean_difference": 0.0367, "mean_absolute_difference_as_percent_of_the_mean_size": 5.3, "mean_absolute_difference_in_changes_between_members_as_percent_of_their_mean_size": 7.4}}}]}